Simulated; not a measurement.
{"series": "Wet etching of B(OH)₂–OSi(OH)₃ by HF₂⁻", "what_changes": "the number of explicit waters", "about": "These values are gathered from the members' own records, and the series may have further members that aren't given here. A pair of members is compared in the methods that have both. The methods disagree on it if two put it in opposite orders, each by more than any stated margin, and it's otherwise too close to tell if one is within that margin. Signs are counted likewise. A percentage is null where the mean size is within the margin. Agreement between methods doesn't show that they're right.", "quantities": [{"quantity": "the free-energy barrier at 25 °C, in kJ/mol, as the largest rise from the separate reactants, their complex or an intermediate", "methods_and_checks": ["Each cluster is a free molecule, whose name gives the bond that breaks after a dash, or as atoms 1 and 2 of its SMILES, and one step's rate isn't a film's etch rate. The functionals' values are def2-TZVPD single points by PySCF 2.15.1, in SMD water unless another continuum is named, on B3LYP-D4's structures, which a learned potential proposed, and with B3LYP-D4's vibrations. Any CCSD(T) is Psi4 1.11's DLPNO, with MP2's correction to the basis limit and ωB97M-V's solvation. The separate reactants are the cluster alone, and the etchant with its waters, each at 1 mol/L but for water, which is pure. Every method's barrier is along the path whose top is the lowest found by ωB97M-V, though it may start from a minimum beside that path, and every method's highest free energy is on that same path, which needn't be the lowest by the other methods. These calculations missed their check against measurements. ωB97M-V's barriers are 13 kJ/mol (17%) off on average for molecules in water, and order 49 of 53 clearly different pairs rightly, but its differences are about as far off as the measured ones are large. Against films' etch rates it's 27 kJ/mol (30%) off for Si, Ge and their compounds, and 44 (54%) too low for metals' oxides. It orders only 24 of 35 clear pairs of films rightly, and wrongly makes nitride faster than silica in dilute HF, and Ge slower than Si in H₂O₂.", {"for": ["no further water molecules", "1 further water molecule"], "about": "The continuum alone hydrates a small ion too weakly, so with few waters the separate reactants lie too high, by tens of kJ/mol where there are none, and the levels above them are too low. The barrier can still be much higher, with so little water to carry a proton or hydrate the group that leaves."}], "members": [{"member": "no further water molecules", "note": "Associative.", "ωB97M-V": 55.5, "PBE0-D3(BJ)": 60.4, "r²SCAN-D4": 57.0, "LC-ωPBE-D3(BJ)": 59.5, "CCSD(T)": 59.4, "ωB97M-V in C-PCM": 56.3}, {"member": "1 further water molecule", "note": "Associative.", "ωB97M-V": 46.4, "PBE0-D3(BJ)": 50.8, "r²SCAN-D4": 45.2, "LC-ωPBE-D3(BJ)": 54.2, "CCSD(T)": 50.3, "ωB97M-V in C-PCM": 47.3}, {"member": "2 further water molecules", "note": "Associative.", "ωB97M-V": 54.1, "PBE0-D3(BJ)": 53.2, "r²SCAN-D4": 38.5, "LC-ωPBE-D3(BJ)": 60.5, "CCSD(T)": 66.6, "ωB97M-V in C-PCM": 60.7}, {"member": "3 further water molecules", "note": "Associative. Its record lists a doubt.", "ωB97M-V": 43.8, "PBE0-D3(BJ)": 44.5, "r²SCAN-D4": 34.2, "LC-ωPBE-D3(BJ)": 52.1, "CCSD(T)": 52.2, "ωB97M-V in C-PCM": 40.6}, {"member": "4 further water molecules", "note": "Associative.", "ωB97M-V": 45.4, "PBE0-D3(BJ)": 40.7, "r²SCAN-D4": 29.9, "LC-ωPBE-D3(BJ)": 50.0, "ωB97M-V in C-PCM": 42.8}, {"member": "6 further water molecules", "note": "Associative.", "ωB97M-V": 33.5, "PBE0-D3(BJ)": 35.0, "r²SCAN-D4": 27.2, "LC-ωPBE-D3(BJ)": 35.4, "ωB97M-V in C-PCM": 38.5}], "agreement": {"margin": 4.0, "all methods": {"on_each_member's_sign": {"agree": 6, "disagree": 0}, "on_each_pair's_order": {"agree": 8, "disagree": 2, "too_close_to_tell": 5}}, "PBE0-D3(BJ) against ωB97M-V": {"on_each_member's_sign": {"agree": 6, "disagree": 0}, "on_each_pair's_order": {"agree": 10, "disagree": 0, "too_close_to_tell": 5}, "mean_difference": 0.983, "mean_absolute_difference_as_percent_of_the_mean_size": 6.1, "mean_absolute_difference_in_changes_between_members_as_percent_of_their_mean_size": 45.6}, "r²SCAN-D4 against ωB97M-V": {"on_each_member's_sign": {"agree": 6, "disagree": 0}, "on_each_pair's_order": {"agree": 9, "disagree": 1, "too_close_to_tell": 5}, "mean_difference": -7.78, "mean_absolute_difference_as_percent_of_the_mean_size": 17.8, "mean_absolute_difference_in_changes_between_members_as_percent_of_their_mean_size": 92.8}, "LC-ωPBE-D3(BJ) against ωB97M-V": {"on_each_member's_sign": {"agree": 6, "disagree": 0}, "on_each_pair's_order": {"agree": 11, "disagree": 0, "too_close_to_tell": 4}, "mean_difference": 5.5, "mean_absolute_difference_as_percent_of_the_mean_size": 11.8, "mean_absolute_difference_in_changes_between_members_as_percent_of_their_mean_size": 31.9}, "ωB97M-V in C-PCM against ωB97M-V": {"on_each_member's_sign": {"agree": 6, "disagree": 0}, "on_each_pair's_order": {"agree": 10, "disagree": 0, "too_close_to_tell": 5}, "mean_difference": 1.25, "mean_absolute_difference_as_percent_of_the_mean_size": 6.9, "mean_absolute_difference_in_changes_between_members_as_percent_of_their_mean_size": 50.7}, "CCSD(T) against ωB97M-V": {"on_each_member's_sign": {"agree": 4, "disagree": 0}, "on_each_pair's_order": {"agree": 4, "disagree": 0, "too_close_to_tell": 2}, "mean_difference": 7.17, "mean_absolute_difference_as_percent_of_the_mean_size": 14.4, "mean_absolute_difference_in_changes_between_members_as_percent_of_their_mean_size": 70.8}}}, {"quantity": "the path's highest free energy above the separate reactants at 25 °C, in kJ/mol", "methods_and_checks": ["Each cluster is a free molecule, whose name gives the bond that breaks after a dash, or as atoms 1 and 2 of its SMILES, and one step's rate isn't a film's etch rate. The functionals' values are def2-TZVPD single points by PySCF 2.15.1, in SMD water unless another continuum is named, on B3LYP-D4's structures, which a learned potential proposed, and with B3LYP-D4's vibrations. Any CCSD(T) is Psi4 1.11's DLPNO, with MP2's correction to the basis limit and ωB97M-V's solvation. The separate reactants are the cluster alone, and the etchant with its waters, each at 1 mol/L but for water, which is pure. Every method's barrier is along the path whose top is the lowest found by ωB97M-V, though it may start from a minimum beside that path, and every method's highest free energy is on that same path, which needn't be the lowest by the other methods. These calculations missed their check against measurements. ωB97M-V's barriers are 13 kJ/mol (17%) off on average for molecules in water, and order 49 of 53 clearly different pairs rightly, but its differences are about as far off as the measured ones are large. Against films' etch rates it's 27 kJ/mol (30%) off for Si, Ge and their compounds, and 44 (54%) too low for metals' oxides. It orders only 24 of 35 clear pairs of films rightly, and wrongly makes nitride faster than silica in dilute HF, and Ge slower than Si in H₂O₂.", {"for": ["no further water molecules", "1 further water molecule"], "about": "The continuum alone hydrates a small ion too weakly, so with few waters the separate reactants lie too high, by tens of kJ/mol where there are none, and the levels above them are too low. The barrier can still be much higher, with so little water to carry a proton or hydrate the group that leaves."}], "members": [{"member": "no further water molecules", "ωB97M-V": 42.8, "PBE0-D3(BJ)": 47.8, "r²SCAN-D4": 37.3, "LC-ωPBE-D3(BJ)": 52.9, "CCSD(T)": 45.6, "ωB97M-V in C-PCM": 45.5}, {"member": "1 further water molecule", "ωB97M-V": 45.0, "PBE0-D3(BJ)": 48.3, "r²SCAN-D4": 37.0, "LC-ωPBE-D3(BJ)": 54.2, "CCSD(T)": 49.9, "ωB97M-V in C-PCM": 43.7}, {"member": "2 further water molecules", "ωB97M-V": 54.1, "PBE0-D3(BJ)": 53.2, "r²SCAN-D4": 38.5, "LC-ωPBE-D3(BJ)": 60.5, "CCSD(T)": 66.6, "ωB97M-V in C-PCM": 60.7}, {"member": "3 further water molecules", "ωB97M-V": 43.8, "PBE0-D3(BJ)": 44.5, "r²SCAN-D4": 33.4, "LC-ωPBE-D3(BJ)": 52.1, "CCSD(T)": 52.2, "ωB97M-V in C-PCM": 40.6}, {"member": "4 further water molecules", "ωB97M-V": 45.4, "PBE0-D3(BJ)": 40.7, "r²SCAN-D4": 27.9, "LC-ωPBE-D3(BJ)": 50.0, "ωB97M-V in C-PCM": 42.8}, {"member": "6 further water molecules", "ωB97M-V": 33.5, "PBE0-D3(BJ)": 32.6, "r²SCAN-D4": 24.3, "LC-ωPBE-D3(BJ)": 35.4, "ωB97M-V in C-PCM": 37.4}], "agreement": {"margin": 4.0, "all methods": {"on_each_member's_sign": {"agree": 6, "disagree": 0}, "on_each_pair's_order": {"agree": 5, "disagree": 1, "too_close_to_tell": 9}}, "PBE0-D3(BJ) against ωB97M-V": {"on_each_member's_sign": {"agree": 6, "disagree": 0}, "on_each_pair's_order": {"agree": 9, "disagree": 0, "too_close_to_tell": 6}, "mean_difference": 0.417, "mean_absolute_difference_as_percent_of_the_mean_size": 5.9, "mean_absolute_difference_in_changes_between_members_as_percent_of_their_mean_size": 56.0}, "r²SCAN-D4 against ωB97M-V": {"on_each_member's_sign": {"agree": 6, "disagree": 0}, "on_each_pair's_order": {"agree": 6, "disagree": 0, "too_close_to_tell": 9}, "mean_difference": -11.0, "mean_absolute_difference_as_percent_of_the_mean_size": 25.0, "mean_absolute_difference_in_changes_between_members_as_percent_of_their_mean_size": 75.0}, "LC-ωPBE-D3(BJ) against ωB97M-V": {"on_each_member's_sign": {"agree": 6, "disagree": 0}, "on_each_pair's_order": {"agree": 9, "disagree": 0, "too_close_to_tell": 6}, "mean_difference": 6.75, "mean_absolute_difference_as_percent_of_the_mean_size": 15.3, "mean_absolute_difference_in_changes_between_members_as_percent_of_their_mean_size": 50.6}, "ωB97M-V in C-PCM against ωB97M-V": {"on_each_member's_sign": {"agree": 6, "disagree": 0}, "on_each_pair's_order": {"agree": 8, "disagree": 0, "too_close_to_tell": 7}, "mean_difference": 1.02, "mean_absolute_difference_as_percent_of_the_mean_size": 7.7, "mean_absolute_difference_in_changes_between_members_as_percent_of_their_mean_size": 64.7}, "CCSD(T) against ωB97M-V": {"on_each_member's_sign": {"agree": 4, "disagree": 0}, "on_each_pair's_order": {"agree": 3, "disagree": 0, "too_close_to_tell": 3}, "mean_difference": 7.15, "mean_absolute_difference_as_percent_of_the_mean_size": 15.4, "mean_absolute_difference_in_changes_between_members_as_percent_of_their_mean_size": 92.9}}}]}